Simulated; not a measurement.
{"formula": "K2RhO3", "space_group": "P6_3/mcm", "property": "effective masses", "method": {"name": "r²SCAN without spin–orbit coupling or phonons, as the bare bands' conductivity masses, averaged over each edge's carriers at 300 K", "program": "The DFT code and BoltzTraP2 26.3.1"}, "notes": ["A carrier's mass is the harmonic mean over directions.", "The distance to the next band is the least at one k-point, among the states within 0.1 eV of the edge.", "The moments are held in their order, which a real crystal may have lost at 300 K. Another order, even of nearly the same energy, can halve or double a heavy mass.", "Values are capped at 50 mₑ. A heavier mass is only rough, and the interpolation's noise can make it far too light.", "The remaining notes are on the crystal's structure and ground state.", "r²SCAN can choose the wrong magnetic order, or give one to a crystal that really has none."], "caution": "Some of these results are doubtful; see the notes after them.", "values": {"electron_mass_mₑ": 13, "electron_masses_by_direction_mₑ": {"in the ab plane": "over 50", "along c": 5.1}, "electron_density_of_states_mass_mₑ": 21, "effective_density_of_conduction_states_at_300_K_per_cm3": 2.5e+21, "distance_to_the_next_conduction_band_of_its_spin_eV": 0.0, "hole_mass_mₑ": 7.7, "hole_masses_by_direction_mₑ": {"in the ab plane": "over 50", "along c": 2.6}, "hole_density_of_states_mass_mₑ": 24, "effective_density_of_valence_states_at_300_K_per_cm3": 3e+21, "distance_to_the_next_valence_band_of_its_spin_eV": 0.0}, "structure": {"cell": {"a": 5.956, "c": 5.643}, "sites": [["K", "4d", "1/3", "2/3", 0], ["Rh", "2b", 0, 0, 0], ["O", "6g", 0.2454, 0, 0.25]], "relaxed_in": "r²SCAN", "starting_structure": "a guess, made by putting other elements into another crystal's structure, and relaxing or resizing it with learned potentials"}, "ground_state": {"method": "r²SCAN", "program": "dft", "energy_above_hull_meV_per_atom": 2, "magnetic_order": "antiferromagnetic"}, "notes_on_the_results": {"notes": ["Electrons: 55 mₑ in the ab plane and 5.06 along c, with a harmonic mean of 12.8. Their density-of-states mass, with all bands and valleys, is 21.5 mₑ. At the edge's own wavevector, the next band of its spin lies 0.06 eV higher. Among the states within 0.1 eV of the edge, that vertical distance falls to zero.", "Holes: 170 mₑ in the ab plane and 2.64 along c, with a harmonic mean of 7.67. Their density-of-states mass, with all bands and valleys, is 24.2 mₑ. At the edge's own wavevector, the next band of its spin lies 0.03 eV lower. Among the states within 0.1 eV of the edge, that vertical distance falls to zero.", "The gap of these bands, 0.37 eV, is well under HSE06's, 1.15, but HSE06 can overstate the gaps of such compounds, so either may be the nearer.", "The real crystal may be a metal, without these band edges.", "The magnetic cell is twice as large as the crystal's primitive cell. That folds the bands, so the next band can be the same one, brought from another wavevector.", "The remaining notes are on the crystal's structure and ground state.", "Learned potentials relaxed some other structures of this formula and put them higher, and DFT didn't calculate them, so one may still be lower.", "Without a U, the gap in r²SCAN of a compound with moments on an open d shell can be several times too narrow.", "The ground state leaves out spin–orbit coupling, which is strong on Rh, and can change or remove the moments, and with them the order and any gap."], "on_the_method": {"known_error": "We have no test on magnets or on bands as narrow as its electrons' and holes', whose masses depend strongly on the functional, and whose real carriers often hop as small polarons."}}, "run_times": {"this_property": ["r²SCAN single point with band energies, 5 runs (24 atoms, 500 k-points, spin-polarised): from 38 s (bands at 116 k-points) to 4.5 min (bands at 320 k-points) on 16 vCPUs, summing to 11 min.", "BoltzTraP2, band interpolation and Boltzmann transport (24 atoms, 18 bands, 372 irreducible k-points): 7 s on 4 vCPUs (AMD EPYC).", "Together these used 2.9 vCPU-hours."]}}